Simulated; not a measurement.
{"formula": "La10In3Te3", "space_group": "P-62m", "property": "magnetic ground state among collinear orders", "method": {"name": "r²SCAN", "program": "dft", "known_error": "On metals with no moment on V to Ni or in an f shell in our tests, it told rightly whether a magnet has a net moment or is an antiferromagnet in 4 of 7, gave moments to 7 of 18 that have no magnetic order, and made weak magnets' moments several times too large. Its competing phases and elements may have used any of our builds. Put on one zero, their energies agreed within 0.13 meV per atom in nine of ten, but about one magnetic run in fifty ended in another state."}, "notes": ["The moments are spins alone, and a site's is that within a sphere whose radius is about 0.4 of its atom's shortest bond.", "A label such as La1 counts that element's sites, in the structure's order.", "The values with spin–orbit coupling rest on a further run, with no atom moved and the spins started along c. All the others leave it out.", "The polarisation is averaged over about 0.1 eV."], "caution": "Some of these results are doubtful; see the notes after them.", "structure": {"cell": {"a": 9.593, "c": 6.784}, "sites": [["La", "3f", 0.2517, 0, 0], ["La", "3g", 0.7509, 0, 0.5], ["La", "4h", "1/3", "2/3", 0.2594], ["In", "3f", 0.6127, 0, 0], ["Te", "3g", 0.3822, 0, 0.5]], "relaxed_in": "r²SCAN", "starting_structure": "a guess, made by putting other elements into a known structure and scaling its cell"}, "values": {"magnetic_order": "ferromagnetic", "kind_of_order_is_decided_in_this_method": true, "net_moment_μB_per_formula_unit": 1.9, "magnetisation_T": 0.041, "site_moments_μB": {"La1": 0.03, "La2": 0.1, "La3": [0.18, 0.04]}, "spin_polarisation_at_fermi_level_percent": 12, "with_spin_orbit": {"sizes_of_spin_moments_μB": {"La": {"from": 0.03, "to": 0.2}}, "net_spin_moment_μB_per_formula_unit": 1.94}, "without_it_on_the_same_k_points": {"sizes_of_spin_moments_μB": {"La": {"from": 0.03, "to": 0.2}}, "net_spin_moment_μB_per_formula_unit": 1.95}, "list_of_orders": [{"order": "parallel spins", "energy_meV_per_magnetic_atom": 0}, {"order": "parallel spins on La3 with the smaller La3 opposed", "energy_meV_per_magnetic_atom": 3.2}, {"order": "no moments", "energy_meV_per_magnetic_atom": 10.7}]}, "ground_state": {"method": "r²SCAN", "program": "dft", "energy_above_hull_meV_per_atom": 58}, "notes_on_the_results": {"notes": ["By their coarse meshes of k-points, the list's energies can be several meV off.", "The pairs that Te bridges at over 140° are La–Te–La at 6.25 Å (141°) and 6.36 Å (140°). DFT often gives a metal weak moments that the real one lacks, so this one's may not be real.", "This is the lowest state found from seven collinear starts. The list's distances and energies, per magnetic atom, are from rougher runs with fewer k-points, on the structure relaxed from parallel spins. With the two compared states relaxed and with the full k-points, the best other state lies 6.6 meV per magnetic atom higher. The atoms that count as magnetic here are half of the La.", "In its magnetic order, a distortion shifts atoms by up to 0.03 Å, which is averaged out in the structure that is given."]}}